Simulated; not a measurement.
{"material": "P4/mmm CoPt(100) on P2₁3 RuSi(110)", "family": "metals on semiconductors and insulators", "design": {"substrate": "RuSi", "film": "CoPt", "fit": 1}, "method": "One abrupt interface between two stoichiometric slabs in vacuum, at 0 K, with the film strained to the substrate. Indices are on the axes of each space group's standard setting. Each crystal was relaxed beforehand in r²SCAN+rVV10 in VASP. The learned potential PET-MAD ranked its faces and endings, and with D3 chose the arrangement, and but for magnetic metals and some other magnets set the film's thinning and inner displacements and each slab's far face, which DFT holds as they are. r²SCAN+rVV10 in our DFT code (PAW, 480 eV, dipole correction) relaxed up to 6 Å on each side of the interface, and the same atoms of each slab alone, for up to three pairs of endings. The values are those of the pair with the highest work of separation less the cost of its two cuts, which is the potential's less what the bare slabs gain in DFT. Band edges are those of the unstrained bulk crystals in HSE06, plus any spin–orbit shift from r²SCAN in VASP, lined up by the atoms' potentials in each slab's middle, and followed to the interface along any field there.", "check_against_measurements": {"summary": "The barriers were compared with published measurements on 249 pairs, whatever face was measured and with a pair's two barriers related by its measured gap, and were 0.45 eV off for electrons and 0.53 for holes (root mean square), with the largest misses on wide gaps. Their differences between two substrates under one metal beat predicting none, though for electrons only narrowly without the gaps of over 5 eV, but those between two metals on one substrate didn't: they were 0.44 eV off against 0.38, though 70% of those measured at 0.2 eV or more had the right sign. The works were compared with those of 62 pairs, mostly from liquid drops on ceramics or glass and then raised by 28% (the median by which the solid metals' calculated surface energies exceed their liquids' measured surface tensions), and were 0.76 J/m² too high on average, most of all on nitrides, SiC and diamond, and their differences were worse than predicting none (1.04 against 0.54 J/m²). The dipole is unchecked. Where two metals' barriers were calculated to differ by 0.65 eV or more, the measured difference was typically a third of that, so a ranking of metals is the calculation's, and may not hold in real contacts. The 25 electron barriers that were calculated at 0.6 eV or less, with 1.5 eV or more for holes, were 0.5 eV too low on average. About a fifth of the library was added after this comparison: most of its magnets, ordered alloys and semimetals, every crystal of over 24 atoms, and those with Pr, Nd or a noble gas. Eleven electron barriers with those metals, seven of them Cr's, were then 0.77 eV off, or 0.43 without Cr on BN, which was 2.2 eV too low. Three more were stopped unfinished.", "properties": {"electron barrier": {"bar": "missed, with an error in a change of substrate of 0.63 eV, against a bar of 0.40 and 1.31 for predicting no change", "least_change_taken_as_resolved": "0.65 eV"}, "hole barrier": {"bar": "missed, with an error in a change of substrate of 0.80 eV, against a bar of 0.40 and 1.71 for predicting no change", "least_change_taken_as_resolved": "0.8 eV"}}, "failed": {"a barrier's change between two metals on one substrate": "an error of 0.44 eV, against a bar of 0.40 and 0.38 for predicting no change", "work of separation": "an error in a change of 1.04 J/m², against a bar of 0.45 and 0.54 for predicting no change"}}, "known_limit": "Against measurements of liquid metals on crystals with a gap, this method's works of separation did worse than predicting no change. They are those of ideal, clean faces, and can be many times the measured ones, above all on diamond, SiC and nitrides.", "warnings": ["Nothing tests how far the two crystals would react in time, or whether this interface could be grown. Other faces, endings or oxygen contents can give very different values."], "caution": "Some of these results are doubtful; see the notes after them.", "substrate": {"formula": "RuSi", "space_group": "P2_13", "lattice_lengths_A": [4.701, 4.701, 4.701], "face": "(110)", "cells_in_the_ending": 1, "outer_planes_before_relaxing": "Si, RuSi at 0.6 Å, Ru₂ at 1.4 Å, RuSi at 2.2 Å", "on_the_relaxed_bare_face": "each element's outermost atom lies at a depth of 0.0 Å for Si and 0.5 Å for Ru", "hse06_gap_eV": 0.7, "r2scan_rvv10_gap_without_spin_orbit_coupling_eV": 0.3, "spin_orbit_coupling_included": true, "bare_ionisation_energy_eV": 5.49, "bare_electron_affinity_eV": 4.8}, "film": {"formula": "CoPt", "space_group": "P4/mmm", "lattice_lengths_A": [2.672, 2.672, 3.711], "face": "(100)", "cells_in_the_ending": 1, "outer_planes_before_relaxing": "Pt, Co at 1.3 Å, Pt at 2.7 Å", "on_the_relaxed_bare_face": "each element's outermost atom lies at a depth of 0.0 Å for Pt and 1.3 Å for Co", "note": "The lattice lengths are the unstrained crystal's, and the bare levels the strained film's.", "bare_work_function_eV": 4.74}, "fit": "3 cells of CoPt(100) on 1 of RuSi(110), with [011] along [001], in 31.3 Å² and 86 atoms; the film is strained by +3.4% and +1.6% in the plane and −2.8% along its normal", "values": {"electron_barrier_eV": 0.41, "hole_barrier_eV": 0.28, "work_of_separation_J_per_m2": 4.3, "shortest_distance_across_A": 2.38, "interface_dipole_eV": -0.47}, "standard_errors": {"work_of_separation_J_per_m2": 0.2, "electron_barrier_eV": 0.01, "hole_barrier_eV": 0.01, "interface_dipole_eV": 0.07, "shortest_distance_across_A": 0.07}, "definitions": {"electron_barrier_eV": "The substrate's conduction edge less the Fermi level.", "hole_barrier_eV": "The Fermi level less the substrate's valence edge.", "work_of_separation_J_per_m2": "The energy to part the interface into two relaxed slabs, with the film still strained.", "shortest_distance_across_A": "The shortest distance between an atom of the substrate and one of the film.", "interface_dipole_eV": "How far joining raises the film's levels against the substrate's, from where a common vacuum level puts them.", "standard_errors": "Rough allowances for tied endings, a field in a slab, charge in r²SCAN's bands or a semimetal's gap on the k-mesh. They aren't statistical, and leave out the method's own error."}, "search": ["the learned potential PET-MAD, with D3's dispersion, relaxed 32 placings of 2 pairs of endings, and has a work of separation of 4.96 J/m² for this one", "RuSi ends, before relaxing and in one cell of its face, in Si, RuSi at 0.6 Å, Ru₂ at 1.4 Å, RuSi at 2.2 Å", "CoPt ends, before relaxing and in one cell of its face, in Pt, Co at 1.3 Å, Pt at 2.7 Å", "CoPt's (100) is (110) on the fcc-like axes that are often used for it", "the potential has no spin, and was given Ni in place of Co", "in the search, ferromagnetic CoPt kept its bulk's structure throughout"], "other_endings": ["in the same DFT with CoPt ending in Co, Pt at 1.3 Å, Co at 2.7 Å, which ranks 0.00 J/m² behind: electron barrier 0.40 eV, hole barrier 0.30 eV, dipole −0.61 eV and work of separation 3.91 J/m², with a bare work function of 4.59 eV for CoPt and Co–Si nearest across (its joined cell's furthest atom, of Si, moved 1.76 Å; less sure, for states deep in a bare slab's gap and a rearranged joined cell)", "another pair of endings ties with the first, in this ranking or in the potential's alone, so its values could have come first"], "bonding": "shortest distance across 2.38 Å (Co–Si, the film's atom first); contacts within 1.17 times their covalent radii and 0.7 Å of both atoms' shortest: Co–Si 3.2 per nm² at 2.38 Å, Pt–Si 19.2 per nm² at 2.44–2.69 Å, Pt–Ru 22.4 per nm² at 2.60–2.99 Å, Co–Ru 3.2 per nm² at 3.08 Å", "structure": {"cell_A": [[4.701, 0.0, 0.0], [0.0, 6.648, 0.0], [0.0, 0.0, 50.4]], "symbols": "Si Ru Si Ru Ru Ru Si Si Si Ru Si Ru Ru Ru Si Si Si Ru Si Ru Ru Ru Si Si Si Ru Si Ru Ru Ru Si Si Si Ru Si Ru Ru Ru Si Si Si Ru Si Ru Ru Ru Si Si Si Ru Si Ru Ru Ru Si Si Co Pt Co Pt Co Pt Co Pt Co Pt Co Pt Co Pt Co Pt Co Pt Co Pt Co Pt Co Pt Co Pt Co Pt Co Pt", "substrate_atoms": 56, "positions_from_the_learned_potential_A": [[2.84, 3.23, 7.54], [0.52, 2.63, 8.06], [1.89, 0.64, 8.21], [4.22, 0.1, 8.81], [1.9, 5.0, 8.93], [2.92, 2.42, 9.75], [4.32, 4.45, 9.47], [0.44, 1.73, 10.27], [2.79, 6.61, 10.72], [0.54, 5.86, 11.32], [1.96, 3.95, 11.31], [4.15, 3.34, 12.13], [1.8, 1.66, 12.2], [2.92, 5.78, 12.98], [4.29, 1.08, 12.98], [0.41, 4.99, 13.56], [2.76, 3.32, 14.05], [0.56, 2.53, 14.64], [1.94, 0.58, 14.64], [4.14, 0.0, 15.44], [1.79, 4.99, 15.5], [2.92, 2.46, 16.3], [4.29, 4.4, 16.3], [0.41, 1.66, 16.88], [2.76, 0.0, 17.38], [0.56, 5.85, 17.96], [1.94, 3.91, 17.96], [4.14, 3.32, 18.76], [1.79, 1.66, 18.83], [2.92, 5.78, 19.62], [4.29, 1.08, 19.62], [0.41, 4.99, 20.21], [2.76, 3.32, 20.7], [0.56, 2.53, 21.29], [1.94, 0.58, 21.29], [4.14, 0.0, 22.09], [1.79, 4.99, 22.15], [2.92, 2.46, 22.95], [4.29, 4.4, 22.95], [0.41, 1.66, 23.53], [2.76, 0.0, 24.03], [0.56, 5.85, 24.61], [1.94, 3.91, 24.61], [4.15, 3.29, 25.43], [1.79, 1.67, 25.51], [2.9, 5.77, 26.21], [4.32, 1.05, 26.31], [0.36, 4.96, 26.85], [2.77, 3.26, 27.34], [0.51, 2.55, 28.08], [1.92, 0.63, 27.82], [4.18, 6.62, 28.58], [1.81, 4.97, 28.65], [2.86, 2.39, 29.57], [4.34, 4.43, 29.85], [1.36, 0.35, 30.21], [1.32, 0.24, 42.86], [3.68, 0.24, 41.57], [1.32, 0.24, 40.27], [3.68, 0.24, 38.97], [1.32, 0.24, 37.67], [3.68, 0.24, 36.37], [1.32, 0.24, 35.07], [3.68, 0.24, 33.77], [1.32, 0.24, 32.47], [3.68, 0.24, 31.17], [2.89, 2.46, 42.86], [0.54, 2.46, 41.57], [2.89, 2.46, 40.27], [0.54, 2.46, 38.97], [2.89, 2.46, 37.67], [0.54, 2.46, 36.37], [2.89, 2.46, 35.07], [0.54, 2.46, 33.77], [2.89, 2.46, 32.47], [0.54, 2.46, 31.17], [4.46, 4.67, 42.86], [2.11, 4.67, 41.57], [4.46, 4.67, 40.27], [2.11, 4.67, 38.97], [4.46, 4.67, 37.67], [2.11, 4.67, 36.37], [4.46, 4.67, 35.07], [2.11, 4.67, 33.77], [4.46, 4.67, 32.47], [2.11, 4.67, 31.17]], "relaxed_positions_A": [[2.84, 3.23, 7.54], [0.52, 2.63, 8.06], [1.89, 0.64, 8.21], [4.22, 0.1, 8.81], [1.9, 5.0, 8.93], [2.92, 2.42, 9.75], [4.32, 4.45, 9.47], [0.44, 1.73, 10.27], [2.79, 6.61, 10.72], [0.54, 5.86, 11.32], [1.96, 3.95, 11.31], [4.15, 3.34, 12.13], [1.8, 1.66, 12.2], [2.92, 5.78, 12.98], [4.29, 1.08, 12.98], [0.41, 4.99, 13.56], [2.76, 3.32, 14.05], [0.56, 2.53, 14.64], [1.94, 0.58, 14.64], [4.14, 0.0, 15.44], [1.79, 4.99, 15.5], [2.92, 2.46, 16.3], [4.29, 4.4, 16.3], [0.41, 1.66, 16.88], [2.76, 0.0, 17.38], [0.56, 5.85, 17.96], [1.94, 3.91, 17.96], [4.14, 3.32, 18.76], [1.79, 1.66, 18.83], [2.92, 5.78, 19.62], [4.29, 1.08, 19.62], [0.41, 4.99, 20.21], [2.76, 3.32, 20.7], [0.56, 2.53, 21.29], [1.94, 0.58, 21.29], [4.14, 0.0, 22.09], [1.79, 4.99, 22.15], [2.92, 2.46, 22.95], [4.29, 4.4, 22.95], [0.41, 1.66, 23.53], [2.76, 0.0, 24.03], [0.56, 5.85, 24.61], [1.94, 3.91, 24.61], [4.15, 3.3, 25.42], [1.79, 1.66, 25.49], [2.9, 5.76, 26.2], [4.32, 1.04, 26.31], [0.39, 4.99, 26.86], [2.74, 3.28, 27.31], [0.49, 2.53, 28.04], [1.9, 0.56, 27.84], [4.19, 6.61, 28.59], [1.83, 4.94, 28.7], [2.8, 2.3, 29.48], [4.23, 4.39, 29.62], [1.36, 0.33, 30.25], [1.33, 0.24, 42.97], [3.69, 0.24, 41.67], [1.33, 0.24, 40.38], [3.69, 0.24, 39.08], [1.33, 0.24, 37.78], [3.69, 0.24, 36.48], [1.33, 0.23, 35.2], [3.69, 0.25, 33.85], [1.35, 0.23, 32.63], [3.72, 0.31, 31.22], [2.9, 2.45, 42.97], [0.55, 2.45, 41.67], [2.9, 2.45, 40.38], [0.55, 2.45, 39.08], [2.9, 2.45, 37.78], [0.55, 2.45, 36.48], [2.91, 2.45, 35.13], [0.56, 2.46, 33.78], [2.88, 2.45, 32.56], [0.46, 2.61, 30.99], [4.47, 4.67, 42.97], [2.12, 4.67, 41.67], [4.47, 4.67, 40.38], [2.12, 4.67, 39.08], [4.47, 4.67, 37.78], [2.12, 4.67, 36.48], [4.47, 4.67, 35.18], [2.12, 4.68, 33.87], [4.5, 4.7, 32.61], [2.25, 4.65, 31.25]], "largest_force_eV_per_A": 0.065}, "notes_on_the_results": {"warnings": ["Alone, the slab of RuSi has states deep in its gap, as a face that isn't fully reconstructed does. Its bare levels, the dipole and the work may therefore be far from a real surface's, and so may the line-up where the crystals hardly bond.", "The joined cell has rearranged, moving an atom of Si in RuSi by 1.6 Å, and another search could end elsewhere."]}, "run_times": ["structure search with the learned potential PET-MAD and D3 (86 atoms): 218 s on 16 vCPUs (AMD EPYC).", "r²SCAN+rVV10 potentials and edges of a bulk crystal in our DFT code (8 atoms): 6 s on 16 vCPUs (AMD EPYC).", "HSE06 band edges of a bulk crystal in our DFT code (8 atoms): 9 s on 16 vCPUs (AMD EPYC).", "r²SCAN+rVV10 relaxation of a slab in our DFT code, 6 runs (30 to 86 atoms): 104 to 3,930 s each on 16 vCPUs (Intel Xeon).", "r²SCAN+rVV10 single point of a slab in our DFT code, 2 runs (86 atoms): 695 to 1,222 s each on 60 vCPUs (Intel Xeon).", "r²SCAN+rVV10 single point of a slab in our DFT code, 3 runs (30 to 56 atoms): 139 to 326 s each on 16 vCPUs (Intel Xeon)."]}